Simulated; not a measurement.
{"film": "amorphous In–Zn oxide (In:Zn = 1:5)", "defect": "one H in an oxygen vacancy", "series": "Single H atoms in oxygen vacancies in amorphous In–Zn oxide (In:Zn = 1:5), from site to site", "method": "Plane-wave PAW DFT in our DFT code, at the one k-point (¼, ¼, ¼) and at the film's own fixed lattice. r²SCAN found the structures, with the middle of a smooth cutoff at 330 eV in the searches and then at 540 eV. HSE06, DD-PBE0 and HISS are single points at those structures, at 510 eV. DD-PBE0 has 1/ε∞ = 0.253 of exact exchange, by the film's calculated ε∞, and HISS is a double range-separated hybrid. An even number of electrons was relaxed without spin, and then tested for a lower magnetic state in r²SCAN, but in the hybrids only at saddles with a narrow gap. \"HSE06, relaxed\" is no single point, but has each structure converged again in HSE06. At each charge DFT relaxed starting structures about the site, and for a full shell that stayed there a learned potential proposed more. The lowest form at the site was taken, which needn't be the lowest in the cell. Where hops were searched, it then settled, step by step, into any lower minimum that it reaches with its electrons kept, either over less than 0.2 eV or, if that minimum is no hop away, by a way no higher than its lowest hop. Values are for the settled form unless they say otherwise. Only forms with the H on metal were searched, and a hydroxyl beside trapped electrons may lie lower. Further electrons count as the defect's if a metal within 4.2 Å of the H has a good share of them, so their trap may be a new bond beside it. Some starts at −1 moved metals or an O by 1 to 3 Å to make room for one, and how fast such a form arises is unknown. The learned potential followed up only the first round of those starts, and only where that gave a new or lower form. A hop moves an O or H by over 1.5 Å to another site, or changes what an H is bonded to. It keeps any trapped electrons at every minimum and saddle on its way, and in r²SCAN has a barrier back of at least 0.15 eV. Its barrier is r²SCAN's highest saddle over the start, with no zero-point energy or correction for images. Where it has several, those within 0.1 eV of that one were tested too, and some lower ones, as where its prefactor is large. Its rate adds the waiting time over any of them that lengthens the wait by a quarter or more in some method. An untested one may still be the slowest. A rate is along that one way, and counts no time in any minimum but the start. A hop's end may fall further. A single hop may be undone, so these aren't the activation energies of diffusion. Climbing-image nudged elastic bands (NEBs) ran towards the likeliest neighbouring minima. A saddle was sought at each hump, and any that converged was relaxed down both sides, until saddles, or NEBs with no hump, joined the two ends, or a few rounds had run. The lowest hops found are given, with each sort of end in turn. Rates are from harmonic transition-state theory with quantum modes and no thermal expansion, times Skodje and Truhlar's tunnelling factor for a parabolic barrier. A prefactor is one saddle's rate divided by exp(−barrier/kT), so it includes the zero-point energy, which the barrier leaves out. Every method's rate has r²SCAN's prefactor, in which any other mode within 15 cm⁻¹ of zero counts as 15. The modes are the whole cell's, at the lower cutoff. Structures and charges are r²SCAN's. In, Ga and Zn count as bonded to O within 2.65, 2.35 and 2.5 Å, and to H within 2.45, 2.2 and 2.25. A bond to O is broken or made if it passes that by 0.15 Å on both sides. Coordinates are in Å from the O, the vacant site, the H or the middle of two H.", "film's_making": "The film is modelled by 6 cubic, periodic and stoichiometric cells of 150 atoms, with no surface and no hydrogen of their own. A learned potential cooled each from a melt, at 30 K/ps from 1,900 to 700 K, at no pressure. Most compositions were cooled more slowly, but those like this one then tend to crystallise. 2 more of this film's cells were dropped for beginning to crystallise. r²SCAN relaxed the cells to zero pressure, though a cube keeps a shear stress of about 1 GPa, and aged them: it put a vacancy (neutral, and +2) or a proton at each O, or a hydride beside each metal atom, relaxed, undid that and relaxed again, and kept any form that was over 0.04 eV lower with no O–O or metal–metal bond. A wider search can still find lower ones. A sputtered or ALD film isn't made so, and its structure may differ.", "known_errors": "At 34 sites r²SCAN's search was repeated with twice the effort and another seed. Of their 50 lowest barriers, 37 stayed within 0.05 eV. The rest moved by a median of 24%, and three several-fold, mostly as the defect began in another form. At the full cutoff and with opposite finite differences, 12 hops' r²SCAN prefactors moved by 0.08 of a decade (root mean square; 20%), but the harmonic approximation itself wasn't tested. Converged again in cells eight times as large, in r²SCAN at the lower cutoff, 61 barriers moved by 0.10 eV (root mean square; 12% of their mean), and most where the defect rearranges the film widely. Nine more had saddles whose filled level lay over r²SCAN's conduction edge or within 0.3 eV of it, and at least four of those ionised. Even with their electrons kept at the defect, the nine fell by 25% on average (17% in HSE06 at those structures), and two by over 75%. At the same structures, 31 r²SCAN barriers differed in VASP by 0.05 eV (root mean square; 6%). Against the RPA at the same structures, 36 barriers of defects with H were on average 12% lower in r²SCAN, and 7 to 8% in HSE06 and DD-PBE0, while HISS's scattered by 12%. For 24 of bare vacancies, the root mean square difference was 5% in HSE06 and DD-PBE0, 10% in r²SCAN and 14% in HISS.", "lab_check": "We found no measured barrier or rate that is known to be this defect's, so these values are unchecked. Models of films' anneals and transistors' drift that were built on like calculations have missed their tests against measurements.", "cell": {"atoms": "In12 Zn60 O78", "side_Å": 12.31, "film's_density_g/cm³": 5.92}, "site": "cell 1, site 129 (Zn4), an O that was chosen at random, apart from its cell's others", "charges": [{"charge": "+1", "start": {"vacant_O_site_in_the_perfect_film": {"its_metals_(and_how_many_O_each_has)": "Zn at 1.95 Å (4 O), Zn at 1.97 Å (5 O), Zn at 2.00 Å (4 O), Zn at 2.03 Å (4 O)", "Bader_charge_e": -1.25, "electron's_potential_energy_over_the_mean_at_O_eV": -0.26}, "hydrogen_is": "H on metal", "hydrogen": [{"nearest_O_Å": 2.73, "its_metals": "Zn at 1.66 Å (3 O), Zn at 1.81 Å (3 O)", "Bader_charge_e": -0.45}]}, "search": "36 relaxations at neighbouring places, 22 NEBs and 25 saddles", "ionising": "It can give electrons to the conduction band, as it becomes a hydroxyl. In r²SCAN the lowest such way found has its top 1.80 eV over the start. That is only an upper bound, and has no rate, since the band lies well over its true edge at this k-point.", "hops": [{"hop": "H moves among the metals", "saddles_on_the_way": 1, "H_moves_Å": [3.22], "film's_change": {"furthest_move": "O by 0.88 Å", "move_over_0.5_Å": "1 O and 2 Zn", "bonds_broken": "2 Zn–O", "bonds_made": "1 Zn–O"}, "saddle": {"its_unstable_mode_moves_most": "H", "hydrogen": [{"nearest_O_Å": 2.486, "its_metals": "Zn at 1.66 Å (3 O), Zn at 2.08 Å (4 O)", "Bader_charge_e": -0.42}], "atoms_within_3.5_Å_of_the_moving_H_xyz": "H 0.00 0.00 0.00; Zn 0.99 -1.32 -0.07; Zn 1.53 1.24 -0.66; O 2.07 0.61 1.23; O -1.69 0.83 -1.72; Zn -2.56 -0.12 -0.33; O 0.90 -1.48 -2.05; Zn -0.51 -0.38 -2.79; Zn 1.16 0.14 2.85; O 0.85 -3.05 0.84; O 0.79 2.69 -1.91; O 3.01 -1.70 -0.38", "imaginary_wavenumber_cm⁻¹": 282}, "end": {"hydrogen_is": "H on metal", "hydrogen": [{"nearest_O_Å": 2.596, "its_metals": "Zn at 1.57 Å (3 O)", "Bader_charge_e": -0.38}]}, "end_over_the_start_eV": {"r²SCAN": 0.73, "HSE06": 0.77, "DD-PBE0": 0.76, "HISS": 0.7, "HSE06, relaxed": 0.77}, "barrier_eV": {"r²SCAN": 1.05, "HSE06": 1.1, "DD-PBE0": 1.09, "HISS": 1.1, "HSE06, relaxed": 1.09}, "barrier's_range_across_methods": {"eV": 0.05, "percent_of_their_mean": 4}, "zero-point_change_eV": 0.01, "rates": {"100 °C": {"prefactor_THz": 3.8, "log10_of_the_rate_per_second": {"r²SCAN": -1.6, "HSE06": -2.3, "DD-PBE0": -2.2, "HISS": -2.2, "HSE06, relaxed": -2.1}, "range_in_decades": 0.6, "H's_rate_over_D's": 1.4}, "250 °C": {"prefactor_THz": 4.0, "log10_of_the_rate_per_second": {"r²SCAN": 2.5, "HSE06": 2.0, "DD-PBE0": 2.1, "HISS": 2.0, "HSE06, relaxed": 2.1}, "range_in_decades": 0.5, "H's_rate_over_D's": 1.3}, "400 °C": {"prefactor_THz": 4.0, "log10_of_the_rate_per_second": {"r²SCAN": 4.7, "HSE06": 4.4, "DD-PBE0": 4.4, "HISS": 4.4, "HSE06, relaxed": 4.5}, "range_in_decades": 0.4, "H's_rate_over_D's": 1.3}}}, {"hop": "from H on metal to a hydroxyl", "saddles_on_the_way": 1, "H_moves_Å": [2.4], "film's_change": {"furthest_move": "Zn by 0.91 Å", "move_over_0.5_Å": "2 Zn", "bonds_broken": "2 Zn–O", "bonds_made": "2 Zn–O"}, "saddle": {"its_unstable_mode_moves_most": "H", "hydrogen": [{"nearest_O_Å": 1.476, "its_metals": "Zn at 1.86 Å (3 O), Zn at 2.00 Å (3 O)", "Bader_charge_e": -0.04}], "atoms_within_3.5_Å_of_the_moving_H_xyz": "H 0.00 0.00 0.00; O -0.63 0.91 0.97; Zn -0.47 0.21 -1.79; Zn 0.69 -1.84 -0.37; Zn -1.13 2.45 -0.19; O -2.16 1.25 -1.42; Zn -2.41 0.41 1.69; Zn 0.26 1.60 2.55; Zn 2.78 0.80 0.95; O -1.00 -2.89 -0.43; O 0.84 -2.68 1.59; Zn -1.17 -2.70 1.65; O -1.59 -1.13 -2.78; Zn 3.03 -0.60 -1.58", "imaginary_wavenumber_cm⁻¹": 1259}, "end": {"hydrogen_is": "a hydroxyl", "hydrogen": [{"nearest_O_Å": 0.978, "next_O_Å": 2.83, "between_those_O_Å": 2.84, "nearest_O's_metals": "Zn at 1.98 Å (4 O), Zn at 2.01 Å (4 O), Zn at 2.07 Å (4 O)", "Bader_charge_e": 0.53}], "trapped_electrons": {"of_the_highest_filled_level": "Zn with 3 O has 17% (and gains 0.53 e), Zn with 3 O has 16% (and gains 0.47 e)", "closest_of_those_metals": "Zn–Zn at 2.68 Å, against 3.18 in the perfect film"}}, "end_over_the_start_eV": {"r²SCAN": 0.19, "HSE06": 0.11, "DD-PBE0": 0.12, "HISS": 0.27, "HSE06, relaxed": 0.1}, "barrier_eV": {"r²SCAN": 1.08, "HSE06": 1.12, "DD-PBE0": 1.14, "HISS": 1.37, "HSE06, relaxed": 1.12}, "barrier's_range_across_methods": {"eV": 0.29, "percent_of_their_mean": 25}, "zero-point_change_eV": -0.09, "rates": {"100 °C": {"prefactor_THz": 950.0, "log10_of_the_rate_per_second": {"r²SCAN": 0.4, "HSE06": -0.2, "DD-PBE0": -0.4, "HISS": -3.5, "HSE06, relaxed": -0.1}, "range_in_decades": 3.9, "H's_rate_over_D's": 3.9}, "250 °C": {"prefactor_THz": 290.0, "log10_of_the_rate_per_second": {"r²SCAN": 4.1, "HSE06": 3.7, "DD-PBE0": 3.5, "HISS": 1.3, "HSE06, relaxed": 3.7}, "range_in_decades": 2.8, "H's_rate_over_D's": 2.2}, "400 °C": {"prefactor_THz": 190.0, "log10_of_the_rate_per_second": {"r²SCAN": 6.2, "HSE06": 5.9, "DD-PBE0": 5.8, "HISS": 4.1, "HSE06, relaxed": 5.9}, "range_in_decades": 2.1, "H's_rate_over_D's": 1.8}}}, {"hop": "from H on metal to a hydroxyl", "saddles_on_the_way": 1, "H_moves_Å": [1.66], "film's_change": {"furthest_move": "Zn by 0.68 Å", "move_over_0.5_Å": "1 Zn", "bonds_broken": "1 Zn–O", "bonds_made": "1 Zn–O"}, "saddle": {"its_unstable_mode_moves_most": "H", "hydrogen": [{"nearest_O_Å": 1.375, "next_O_Å": 2.64, "between_those_O_Å": 3.04, "nearest_O's_metals": "Zn at 1.98 Å (4 O), Zn at 1.99 Å (4 O), Zn at 2.05 Å (4 O)", "its_metals": "Zn at 1.94 Å (3 O), Zn at 1.97 Å (3 O), Zn at 2.21 Å (4 O)", "Bader_charge_e": 0.0}], "atoms_within_3.5_Å_of_the_moving_H_xyz": "H 0.00 0.00 0.00; O 1.11 0.14 -0.80; Zn -1.74 0.76 0.41; Zn -0.49 -1.60 1.05; Zn 1.98 0.02 0.99; Zn 0.03 1.10 -2.15; Zn 0.97 -1.71 -1.67; O -1.15 2.17 -0.99; O 1.47 -1.80 1.50; O -0.60 -0.74 -2.65; Zn -1.91 -1.65 -1.59; O -0.23 -2.92 -0.59; O -3.03 -0.57 -0.52; O 1.96 1.90 1.57; Zn 2.24 2.48 -0.40", "imaginary_wavenumber_cm⁻¹": 1346}, "end": {"hydrogen_is": "a hydroxyl", "hydrogen": [{"nearest_O_Å": 1.002, "next_O_Å": 2.58, "between_those_O_Å": 3.03, "nearest_O's_metals": "Zn at 2.06 Å (4 O), Zn at 2.09 Å (4 O), Zn at 2.14 Å (4 O)", "Bader_charge_e": 0.47}], "trapped_electrons": {"of_the_highest_filled_level": "Zn with 3 O has 16% (and gains 0.45 e), Zn with 3 O has 14% (and gains 0.41 e)", "closest_of_those_metals": "Zn–Zn at 2.72 Å, against 3.18 in the perfect film"}}, "end_over_the_start_eV": {"r²SCAN": 1.17, "HSE06": 1.17, "DD-PBE0": 1.2, "HISS": 1.51, "HSE06, relaxed": 1.15}, "barrier_eV": {"r²SCAN": 1.57, "HSE06": 1.64, "DD-PBE0": 1.66, "HISS": 1.95, "HSE06, relaxed": 1.64}, "barrier's_range_across_methods": {"eV": 0.38, "percent_of_their_mean": 22}, "zero-point_change_eV": -0.07, "rates": {"100 °C": {"prefactor_THz": 670.0, "log10_of_the_rate_per_second": {"r²SCAN": -6.4, "HSE06": -7.3, "DD-PBE0": -7.6, "HISS": -11.5, "HSE06, relaxed": -7.3}, "range_in_decades": 5.1, "H's_rate_over_D's": 3.8}, "250 °C": {"prefactor_THz": 210.0, "log10_of_the_rate_per_second": {"r²SCAN": -0.8, "HSE06": -1.5, "DD-PBE0": -1.7, "HISS": -4.5, "HSE06, relaxed": -1.5}, "range_in_decades": 3.7, "H's_rate_over_D's": 2.2}, "400 °C": {"prefactor_THz": 140.0, "log10_of_the_rate_per_second": {"r²SCAN": 2.4, "HSE06": 1.9, "DD-PBE0": 1.7, "HISS": -0.5, "HSE06, relaxed": 1.9}, "range_in_decades": 2.8, "H's_rate_over_D's": 1.8}}, "notes": ["At the end, in r²SCAN, the highest filled level lies over the conduction edge or within 0.3 eV of it, so in a larger cell the band may take its electrons."]}]}], "note_on_the_runs": "A run of rough relaxations has up to four, with the time of all and the steps of the longest.", "run_times": ["rough r²SCAN relaxations of a search, in our DFT code, 9 runs (150 atoms): 356 to 954 s each on 4 vCPUs (AMD EPYC, Intel Xeon).", "rough r²SCAN bands, with their saddles and descents, in our DFT code, 20 runs (150 atoms): 74 to 3,784 s each on 8 vCPUs (AMD EPYC, Intel Xeon).", "rough r²SCAN bands, with their saddles and descents, in our DFT code, 2 runs (150 atoms): 620 to 943 s each on 4 vCPUs (AMD EPYC, Intel Xeon).", "r²SCAN saddle search and single point, in our DFT code, 4 runs (150 atoms): 205 to 518 s each on 8 vCPUs (AMD EPYC, Intel Xeon).", "single points in HSE06, DD-PBE0, HISS, with the search for lower states, in our DFT code, 6 runs (150 atoms): 36 to 94 s each on one H100.", "HSE06 saddle search and single point, in our DFT code, 3 runs (150 atoms): 24 to 27 s each on one H100.", "r²SCAN relaxation and single point, in our DFT code, 3 runs (150 atoms): 178 to 210 s each on 8 vCPUs (AMD EPYC, Intel Xeon).", "HSE06 relaxation and single point, in our DFT code, 3 runs (150 atoms): 21 to 22 s each on one H100.", "the whole cell's rough r²SCAN force constants, by finite differences, in our DFT code, 4 runs (150 atoms): 147 to 180 s each on one H100."]}